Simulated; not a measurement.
{"property": "segregation of a dopant, solute or vacancy to a planar fault", "host": "InSb", "host_structure": "zinc-blende", "fault": "intrinsic stacking fault on (1 1 1)", "guest": "C on a site of Sb, at a charge of −1", "series": ["Guests on sites of Sb at the intrinsic stacking fault on (1 1 1) in zinc-blende InSb"], "definition": "A segregation energy is that of the cell with the guest at a site, less that with it at the reference, 8.1 Å from the fault's middle. A negative one means that the fault binds the guest. The cell has a uniform background of opposite charge, and no free carriers. The record is for this charge alone, which needn't be the stable one. The fault is polar: in r²SCAN an electron's potential energy steps by +0.004 eV across it, as the height rises towards the cation face. So a negative guest lies 0.004 eV higher anywhere above the fault, until free carriers screen the step. Its energies are shifted to count from the crystal on the other side, with the repeated cell's own field taken out. Every method takes r²SCAN's step, so they agree more than they otherwise would. ", "method": "r²SCAN in VASP 6.6.1, with plane waves and PAW, in a fixed periodic cell of 120 sites, in which the faults lie 19 Å apart and the guest 16.1 Å from its images. The learned potential PET-MAD, which knows no charge, relaxed 20 starts, with the guest or its neighbours pushed off each site. r²SCAN relaxed every atom, from each ideal site, shaken and without symmetry. It took the PAW files Sb_GW, In and C, and our own optimiser moved the atoms. Any Bader charges are critic2's, on VASP's grid, and any moments are within the PAW spheres. The plane waves had a cutoff of 500 eV, with Gaussian smearing of 0.01 eV, and energies are taken to zero width. The k-mesh was 2×2×1, shifted off Γ. Each final structure was run with and without spin, unless it had closed shells and a gap of over 0.4 eV, and the lower state kept. HSE06 and PBEsol repeated the main sites as single points on r²SCAN's structures, at 500 and 500 eV. The structures were scaled by 0.996 for PBEsol, which brings the pure host to that functional's own volume. HSE06 began from r²SCAN's spin, at the one k-point (¼, ¼, ¼) and with a coarser grid for the orbitals, and its energies add r²SCAN's change from those to its own mesh and grid. There is no spin–orbit coupling, and no vibration or temperature. Neighbours are listed out to 3.47 Å, or to 1.22 times the nearest one's distance if that is more. The clean fault's and the perfect crystal's values are from smaller cells, with their own meshes and cutoffs. VASP's warning BRMIX is harmless where it comes from starting a charged cell with neutral atoms' densities.", "known_errors": "No segregation energy has been checked against a measurement. Wider or longer cells moved ten guests' energies by 0.003 eV (3%) on average, and at most by 0.019. A search with about three times the starts, and harder shakes, changed one of 32 cases drawn at random by over 0.01 eV: an interstitial H, by 0.08. None of those guests had a lone pair. Any checks and tests that are quoted were made in another program, our DFT code, on like cells. On 33 cases in semiconductors, the two programs' segregation energies differed on average by 0.005 eV (2%) in r²SCAN and 0.004 (2%) in HSE06, and at most by 0.04 of 1.5 eV.", "doubts": ["Some of these results are doubtful; see the notes after them."], "segregation_energy_on_the_site_nearest_the_fault's_middle_eV": {"r2SCAN": 0.061, "HSE06": 0.047, "PBEsol": 0.055}, "agreement": "The methods agree on the sign. They span 0.014, or 26% of their mean size.", "lowest_site_near_the_fault": {"height_ang": -4.28, "segregation_energy_eV": {"r2SCAN": 0.025, "HSE06": 0.021, "PBEsol": 0.026}}, "sites": [{"height_ang": -0.48, "segregation_energy_eV": {"r2SCAN": 0.061, "HSE06": 0.047, "PBEsol": 0.055}, "r2SCAN": {"without_the_guest": {"stacking": "hexagonal", "neighbours_ang": "3 In at 2.844, 1 In at 2.855"}, "neighbours_ang": "3 In at 2.281, 1 In at 2.289", "move_off_the_site_ang": 0.02, "bader_charge_e": -1.1, "gap_on_a_mesh_that_misses_the_band_edges_eV": 1.09}}, {"height_ang": 3.33, "segregation_energy_eV": {"r2SCAN": 0.051, "HSE06": 0.041, "PBEsol": 0.044}, "r2SCAN": {"without_the_guest": {"stacking": "hexagonal", "neighbours_ang": "3 In at 2.843, 1 In at 2.854"}, "neighbours_ang": "3 In at 2.280, 1 In at 2.293", "move_off_the_site_ang": 0.01, "bader_charge_e": -1.1, "gap_on_a_mesh_that_misses_the_band_edges_eV": 1.09}}, {"height_ang": -4.28, "segregation_energy_eV": {"r2SCAN": 0.025, "HSE06": 0.021, "PBEsol": 0.026}, "r2SCAN": {"without_the_guest": {"stacking": "cubic", "neighbours_ang": "4 In at 2.843"}, "neighbours_ang": "4 In at 2.283", "move_off_the_site_ang": 0.01, "bader_charge_e": -1.1, "gap_on_a_mesh_that_misses_the_band_edges_eV": 1.11}}, {"height_ang": 7.12, "segregation_energy_eV": {"r2SCAN": 0.022}, "r2SCAN": {"without_the_guest": {"stacking": "cubic", "neighbours_ang": "4 In at 2.842"}, "neighbours_ang": "4 In at 2.283", "move_off_the_site_ang": 0.01, "bader_charge_e": -1.1, "gap_on_a_mesh_that_misses_the_band_edges_eV": 1.12}}, {"height_ang": -8.07, "role": "the reference", "stands_at_eV": 0.0, "r2SCAN": {"without_the_guest": {"stacking": "cubic", "neighbours_ang": "4 In at 2.842"}, "neighbours_ang": "4 In at 2.282", "move_off_the_site_ang": 0.0, "bader_charge_e": -1.1, "gap_on_a_mesh_that_misses_the_band_edges_eV": 1.12}}], "clean_fault_r2SCAN": {"energy_mJ_per_m2": 34.8, "expansion_along_the_normal_ang": 0.02, "volume_for_each_site_ang3": 35.42}, "perfect_crystal_r2SCAN": {"space_group": "F-43m (216)", "unstrained_cell_to_which_the_indices_refer": {"a_ang": 6.566, "b_ang": 6.566, "c_ang": 6.566, "alpha": 90.0, "beta": 90.0, "gamma": 90.0}, "bulk_modulus_at_fixed_shape_and_sites_GPa": 43, "unstrained_gap_on_its_own_denser_mesh_eV": 0.0}, "structures_r2SCAN": {"about": "The atoms are those nearest the guest, in Å from it, with z along the fault's normal.", "cell_ang": [[13.928, -8.041, 0.0], [0.0, 16.083, 0.0], [0.0, 0.0, 18.974]], "at_a_height_of_-0.48_ang": ["C 0.000 0.000 0.000", "In 1.863 1.075 0.754", "In 0.001 -2.152 0.755", "In -1.865 1.076 0.756", "In 0.002 0.000 -2.289", "Sb 2.251 1.299 3.662", "Sb 0.001 -2.598 3.663", "Sb -2.249 1.299 3.664", "Sb -2.235 -3.897 0.000", "Sb 2.257 3.885 0.000", "Sb -4.493 0.012 0.001", "Sb -2.257 3.885 0.000", "Sb 4.494 0.012 0.000", "Sb 2.237 -3.898 0.000", "Sb -2.226 1.286 -3.695", "Sb 0.001 -2.572 -3.696", "Sb 2.229 1.286 -3.696", "In 0.001 0.000 4.805"], "at_the_reference": ["C 0.000 0.000 0.000", "In 0.002 0.000 -2.280", "In -1.865 -1.077 0.754", "In 1.866 -1.077 0.754", "In 0.001 2.154 0.754", "Sb -2.225 1.284 -3.671", "Sb 2.227 1.285 -3.671", "Sb 0.001 -2.571 -3.671", "Sb 0.000 2.610 3.645", "Sb -2.261 -1.307 3.644", "Sb 2.261 -1.306 3.644", "Sb 2.232 3.904 0.014", "Sb -2.266 -3.885 0.014", "Sb -4.497 -0.021 0.014", "Sb -2.230 3.905 0.014", "Sb 4.498 -0.021 0.014", "Sb 2.268 -3.885 0.014"]}, "notes_on_the_results": {"doubts": ["The two farthest sites differ by 0.018 eV, or 30% of the largest energy near the fault, so the reference is that uncertain."]}, "run_times": ["r²SCAN relaxation of the perfect crystal, in VASP (2 atoms): 174 s on 16 vCPUs (AMD EPYC).", "r²SCAN relaxation of a fault, with single points of it and of the perfect crystal, in VASP, 2 runs (10 to 28 atoms): 151 to 492 s each on 32 vCPUs (Intel Xeon).", "a search of a guest's sites and forms on the learned potential PET-MAD (120 atoms): 88 s on 16 vCPUs (AMD EPYC).", "r²SCAN runs of the wide cell without a guest, in VASP, 2 runs (120 atoms): 812 to 1,441 s each on 32 vCPUs (AMD EPYC).", "r²SCAN relaxation and single point of a guest at one site, in VASP, 5 runs (120 atoms): 2,882 to 4,418 s each on 32 vCPUs (AMD EPYC, Intel Xeon).", "HSE06 single points on r²SCAN's structures, in VASP, 4 runs (120 atoms): 1,860 to 2,597 s each on 32 vCPUs (AMD EPYC, Intel Xeon).", "PBEsol search for the perfect crystal's volume, in VASP (2 atoms): 21 s on 16 vCPUs (Intel Xeon).", "PBEsol single points on r²SCAN's structures, in VASP, 4 runs (120 atoms): 461 to 687 s each on 32 vCPUs (AMD EPYC, Intel Xeon)."]}